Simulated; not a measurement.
{"material": "I4/mcm KInTe₂(100) on P-3m1 Ge₂Sb₂Te₅(0001)", "family": "junctions of semiconductors and insulators", "design": {"substrate": "Ge2Sb2Te5", "film": "KInTe2", "fit": 1}, "method": "One abrupt interface between two stoichiometric slabs in vacuum, at 0 K, with the film strained to the substrate. Indices are on the axes of each space group's standard setting. Each crystal was relaxed beforehand in r²SCAN+rVV10 in VASP. The learned potential PET-MAD ranked its faces and endings, and with D3 chose the arrangement, and but for magnetic metals and some other magnets set the film's thinning and inner displacements and each slab's far face, which DFT holds as they are. r²SCAN+rVV10 in our DFT code (PAW, 480 eV, dipole correction) relaxed up to 6 Å on each side of the interface, and the same atoms of each slab alone, for up to three pairs of endings. The values are those of the pair with the highest work of separation less the cost of its two cuts, which is the potential's less what the bare slabs gain in DFT. Band edges are those of the unstrained bulk crystals in HSE06, plus any spin–orbit shift from r²SCAN in VASP, lined up by the atoms' potentials in each slab's middle, and followed to the interface along any field there.", "check_against_measurements": {"summary": "The valence offsets were compared with published measurements on 103 pairs, whatever face was measured, and the conduction offsets on 40, many of them derived from measured gaps. They were 0.91 and 0.93 eV off (root mean square). Half of the valence offsets were within 0.38 eV, but 19 missed by over 1 eV, and the worst by 3.9 eV. Sorted afterwards, those with a face that is said to be made neutral by a partly filled plane, or with a warning of a field, did no better than predicting no change, and those with a gap of over 6 eV were about 1.2 eV off. The work and the dipole are unchecked. About a fifth of the library was added after this comparison: most of its magnets, ordered alloys and semimetals, every crystal of over 24 atoms, and those with Pr, Nd or a noble gas.", "properties": {"valence offset": {"bar": "missed, with a mean error in a change of 0.92 eV, against a bar of 0.35 and 1.76 for predicting no change", "least_change_taken_as_resolved": "0.95 eV"}, "conduction offset": {"bar": "missed, with a mean error in a change of 0.70 eV, against a bar of 0.35 and 1.42 for predicting no change", "least_change_taken_as_resolved": "0.95 eV"}}}, "warnings": ["Spin–orbit coupling may close or invert Ge₂Sb₂Te₅'s gap, which these edges don't allow for, so they may be out by a few tenths of an eV.", "Ge₂Sb₂Te₅ is a small ordered cell, which stands for a crystal whose mixed atoms are usually disordered. Its gap and band edges may differ from a random one's by a few tenths of an eV.", "Nothing tests how far the two crystals would react in time, or whether this interface could be grown. Other faces, endings or oxygen contents can give very different values."], "substrate": {"formula": "Ge2Sb2Te5", "space_group": "P-3m1", "lattice_lengths_A": [4.243, 4.243, 17.33], "face": "(0001)", "cells_in_the_ending": 1, "outer_planes_before_relaxing": "Te, Sb at 1.7 Å", "on_the_relaxed_bare_face": "each element's outermost atom lies at a depth of 0.0 Å for Te, 1.7 Å for Sb and 5.4 Å for Ge", "hse06_gap_eV": 0.33, "r2scan_rvv10_gap_without_spin_orbit_coupling_eV": 0.37, "spin_orbit_coupling_included": true, "bare_ionisation_energy_eV": 4.69, "bare_electron_affinity_eV": 4.36}, "film": {"formula": "KInTe2", "space_group": "I4/mcm", "lattice_lengths_A": [8.621, 8.621, 7.336], "face": "(100)", "cells_in_the_ending": 1, "outer_planes_before_relaxing": "Te₂, K₂In₂ at 1.5 Å", "on_the_relaxed_bare_face": "each element's outermost atom lies at a depth of 0.0 Å for Te, 1.5 Å for In and 1.7 Å for K", "note": "The lattice lengths are the unstrained crystal's, and the bare levels the strained film's.", "hse06_gap_eV": 1.61, "r2scan_rvv10_gap_without_spin_orbit_coupling_eV": 1.31, "spin_orbit_coupling_included": true, "bare_ionisation_energy_eV": 5.72, "bare_electron_affinity_eV": 4.11}, "fit": "1 cell of KInTe₂(100) on 4 of Ge₂Sb₂Te₅(0001), with [001] along [1-100], in 62.4 Å² and 120 atoms; the film is strained by +0.2% and −1.6% in the plane and +0.6% along its normal", "values": {"valence_offset_eV": -1.03, "conduction_offset_eV": 0.25, "work_of_separation_J_per_m2": 0.22, "shortest_distance_across_A": 3.67, "interface_dipole_eV": -0.01, "alignment": "straddling (type I), with the lower conduction edge in Ge₂Sb₂Te₅ and the higher valence edge in Ge₂Sb₂Te₅"}, "standard_errors": {}, "definitions": {"valence_offset_eV": "The film's valence edge less the substrate's.", "conduction_offset_eV": "The film's conduction edge less the substrate's.", "work_of_separation_J_per_m2": "The energy to part the interface into two relaxed slabs, with the film still strained.", "shortest_distance_across_A": "The shortest distance between an atom of the substrate and one of the film.", "interface_dipole_eV": "How far joining raises the film's levels against the substrate's, from where a common vacuum level puts them."}, "search": ["the learned potential PET-MAD, with D3's dispersion, relaxed 32 placings, and has a work of separation of 0.23 J/m² for this one", "Ge₂Sb₂Te₅ ends, before relaxing and in one cell of its face, in Te, Sb at 1.7 Å", "KInTe₂ ends, before relaxing and in one cell of its face, in Te₂, K₂In₂ at 1.5 Å"], "other_endings": [], "bonding": "shortest distance across 3.67 Å (Te–Te, the film's atom first); contacts within 1.17 times their covalent radii and 0.7 Å of both atoms' shortest: none", "structure": {"cell_A": [[0.0, 7.35, 0.0], [-8.487, 0.0, 0.0], [0.0, 0.0, 76.8]], "symbols": "Te Sb Te Ge Te Ge Te Sb Te Te Sb Te Ge Te Ge Te Sb Te Te Sb Te Ge Te Ge Te Sb Te Te Sb Te Ge Te Ge Te Sb Te Te Sb Te Ge Te Ge Te Sb Te Te Sb Te Ge Te Ge Te Sb Te Te Sb Te Ge Te Ge Te Sb Te Te Sb Te Ge Te Ge Te Sb Te Te Te K K In In Te Te Te Te K K In In Te Te Te Te K K In In Te Te Te Te K K In In Te Te Te Te K K In In Te Te Te Te K K In In Te Te", "substrate_atoms": 72, "positions_from_the_learned_potential_A": [[-2.12, 1.23, 8.83], [-4.24, 0.0, 10.54], [-4.24, 2.45, 12.55], [-2.12, 1.22, 14.21], [-4.24, -0.0, 15.93], [-4.24, 2.45, 17.65], [-2.12, 1.22, 19.31], [-4.24, -0.0, 21.34], [-4.24, 2.45, 23.04], [-2.12, 1.22, 26.15], [-4.24, -0.0, 27.85], [-4.24, 2.45, 29.88], [-2.12, 1.22, 31.54], [-4.24, -0.0, 33.26], [-4.24, 2.45, 34.98], [-2.1, 1.21, 36.61], [-4.24, 7.34, 38.67], [-4.31, 2.51, 40.36], [-4.24, 4.9, 8.83], [-6.36, 3.68, 10.54], [-6.36, 6.13, 12.55], [-4.24, 4.9, 14.21], [-6.36, 3.67, 15.93], [-6.36, 6.12, 17.65], [-4.24, 4.9, 19.31], [-6.36, 3.67, 21.34], [-6.36, 6.12, 23.04], [-4.24, 4.9, 26.15], [-6.36, 3.67, 27.85], [-6.36, 6.12, 29.88], [-4.24, 4.9, 31.54], [-6.36, 3.67, 33.26], [-6.36, 6.12, 34.98], [-4.24, 4.91, 36.65], [-6.38, 3.67, 38.66], [-6.31, 6.17, 40.38], [-6.36, 1.23, 8.83], [-8.48, 0.0, 10.54], [-8.48, 2.45, 12.55], [-6.36, 1.22, 14.21], [0.0, 0.0, 15.93], [0.0, 2.45, 17.65], [-6.36, 1.22, 19.31], [0.0, 0.0, 21.34], [0.0, 2.45, 23.04], [-6.36, 1.22, 26.15], [0.0, 0.0, 27.85], [0.0, 2.45, 29.88], [-6.36, 1.22, 31.54], [0.0, 0.0, 33.26], [0.0, 2.45, 34.98], [-6.38, 1.24, 36.65], [-0.01, 0.02, 38.65], [-8.48, 2.4, 40.36], [-8.48, 4.9, 8.83], [-2.12, 3.68, 10.54], [-2.12, 6.13, 12.55], [0.0, 4.9, 14.21], [-2.12, 3.67, 15.93], [-2.12, 6.12, 17.65], [0.0, 4.9, 19.31], [-2.12, 3.67, 21.34], [-2.12, 6.12, 23.04], [0.0, 4.9, 26.15], [-2.12, 3.67, 27.85], [-2.12, 6.12, 29.88], [0.0, 4.9, 31.54], [-2.12, 3.67, 33.26], [-2.12, 6.12, 34.98], [-0.03, 4.89, 36.6], [-2.12, 3.7, 38.64], [-2.14, 6.08, 40.36], [-6.95, 1.01, 67.97], [-3.8, 4.68, 67.97], [-1.13, 6.53, 66.24], [-1.13, 2.85, 66.24], [-5.37, 6.52, 66.52], [-5.37, 2.85, 66.52], [-3.88, 1.01, 64.97], [-6.87, 4.68, 64.97], [-2.66, 4.68, 63.58], [-8.09, 1.01, 63.57], [-5.37, 2.84, 62.06], [-5.37, 6.52, 62.07], [-1.13, 2.84, 62.06], [-1.13, 6.52, 62.07], [-8.11, 4.69, 60.53], [-2.64, 1.0, 60.53], [-6.88, 1.0, 59.26], [-3.87, 4.69, 59.26], [-1.13, 6.52, 57.72], [-1.13, 2.84, 57.73], [-5.38, 6.52, 57.72], [-5.37, 2.84, 57.73], [-3.87, 1.01, 56.19], [-6.88, 4.67, 56.19], [-2.64, 4.68, 54.92], [-8.12, 1.02, 54.92], [-5.37, 2.84, 53.39], [-5.37, 6.52, 53.39], [-1.13, 2.84, 53.38], [-1.13, 6.52, 53.39], [-8.11, 4.69, 51.86], [-2.64, 1.0, 51.86], [-6.88, 1.0, 50.58], [-3.87, 4.69, 50.58], [-1.13, 6.52, 49.05], [-1.13, 2.84, 49.05], [-5.38, 6.52, 49.04], [-5.37, 2.84, 49.06], [-3.86, 1.01, 47.51], [-6.89, 4.68, 47.51], [-2.68, 4.69, 46.22], [-8.06, 1.02, 46.22], [-5.36, 2.84, 44.8], [-5.37, 6.52, 44.77], [-1.15, 2.84, 44.74], [-1.1, 6.52, 44.74], [-8.07, 4.66, 43.26], [-2.66, 0.98, 43.25]], "relaxed_positions_A": [[-2.12, 1.23, 8.83], [-4.24, 0.0, 10.54], [-4.24, 2.45, 12.55], [-2.12, 1.22, 14.21], [-4.24, 0.0, 15.93], [-4.24, 2.45, 17.65], [-2.12, 1.22, 19.31], [-4.24, 0.0, 21.34], [-4.24, 2.45, 23.04], [-2.12, 1.22, 26.15], [-4.24, 0.0, 27.85], [-4.24, 2.45, 29.88], [-2.12, 1.22, 31.54], [-4.24, 0.0, 33.26], [-4.24, 2.45, 34.98], [-2.1, 1.22, 36.64], [-4.24, 7.35, 38.68], [-4.3, 2.5, 40.38], [-4.24, 4.9, 8.83], [-6.36, 3.68, 10.54], [-6.36, 6.13, 12.55], [-4.24, 4.9, 14.21], [-6.36, 3.67, 15.93], [-6.36, 6.12, 17.65], [-4.24, 4.9, 19.31], [-6.36, 3.67, 21.34], [-6.36, 6.12, 23.04], [-4.24, 4.9, 26.15], [-6.36, 3.67, 27.85], [-6.36, 6.12, 29.88], [-4.24, 4.9, 31.54], [-6.36, 3.67, 33.26], [-6.36, 6.12, 34.98], [-4.25, 4.91, 36.67], [-6.38, 3.68, 38.67], [-6.32, 6.17, 40.39], [-6.36, 1.23, 8.83], [-8.48, 0.0, 10.54], [-8.48, 2.45, 12.55], [-6.36, 1.22, 14.21], [0.0, 0.0, 15.93], [0.0, 2.45, 17.65], [-6.36, 1.22, 19.31], [0.0, 0.0, 21.34], [0.0, 2.45, 23.04], [-6.36, 1.22, 26.15], [0.0, 0.0, 27.85], [0.0, 2.45, 29.88], [-6.36, 1.22, 31.54], [0.0, 0.0, 33.26], [0.0, 2.45, 34.98], [-6.37, 1.23, 36.68], [-0.0, 0.03, 38.65], [-8.49, 2.41, 40.37], [-8.48, 4.9, 8.83], [-2.12, 3.68, 10.54], [-2.12, 6.13, 12.55], [0.0, 4.9, 14.21], [-2.12, 3.67, 15.93], [-2.12, 6.12, 17.65], [0.0, 4.9, 19.31], [-2.12, 3.67, 21.34], [-2.12, 6.12, 23.04], [0.0, 4.9, 26.15], [-2.12, 3.67, 27.85], [-2.12, 6.12, 29.88], [0.0, 4.9, 31.54], [-2.12, 3.67, 33.26], [-2.12, 6.12, 34.98], [-0.02, 4.89, 36.64], [-2.12, 3.71, 38.64], [-2.13, 6.09, 40.37], [-6.95, 1.01, 67.99], [-3.79, 4.69, 67.99], [-1.12, 6.53, 66.26], [-1.13, 2.85, 66.26], [-5.37, 6.52, 66.54], [-5.37, 2.85, 66.54], [-3.87, 1.01, 64.99], [-6.86, 4.68, 64.99], [-2.65, 4.68, 63.6], [-8.09, 1.01, 63.6], [-5.37, 2.84, 62.09], [-5.37, 6.52, 62.09], [-1.13, 2.85, 62.08], [-1.12, 6.52, 62.09], [-8.11, 4.69, 60.56], [-2.63, 1.0, 60.56], [-6.87, 1.0, 59.28], [-3.87, 4.69, 59.28], [-1.12, 6.52, 57.75], [-1.12, 2.85, 57.75], [-5.37, 6.52, 57.74], [-5.37, 2.85, 57.76], [-3.86, 1.02, 56.22], [-6.87, 4.68, 56.22], [-2.63, 4.68, 54.94], [-8.11, 1.02, 54.94], [-5.37, 2.84, 53.41], [-5.37, 6.52, 53.41], [-1.13, 2.85, 53.4], [-1.12, 6.52, 53.42], [-8.11, 4.69, 51.88], [-2.63, 1.0, 51.88], [-6.87, 1.0, 50.6], [-3.87, 4.69, 50.6], [-1.12, 6.52, 49.07], [-1.12, 2.85, 49.08], [-5.37, 6.52, 49.07], [-5.37, 2.85, 49.08], [-3.85, 1.01, 47.55], [-6.88, 4.68, 47.55], [-2.68, 4.69, 46.27], [-8.05, 1.02, 46.27], [-5.36, 2.84, 44.79], [-5.37, 6.52, 44.77], [-1.13, 2.85, 44.76], [-1.11, 6.52, 44.77], [-8.09, 4.67, 43.28], [-2.64, 0.99, 43.28]], "largest_force_eV_per_A": 0.042}, "run_times": ["structure search with the learned potential PET-MAD and D3 (120 atoms): 152 s on 16 vCPUs (AMD EPYC).", "r²SCAN+rVV10 potentials and edges of a bulk crystal in our DFT code, 2 runs (8 to 9 atoms): 5 to 9 s each on 16 vCPUs (AMD EPYC).", "HSE06 band edges of a bulk crystal in our DFT code, 2 runs (8 to 9 atoms): 10 to 17 s each on 16 vCPUs (AMD EPYC).", "r²SCAN+rVV10 relaxation of a slab in our DFT code, 3 runs (48 to 120 atoms): 50 to 703 s each on 16 vCPUs (Intel Xeon).", "r²SCAN+rVV10 single point of a slab in our DFT code, 3 runs (48 to 120 atoms): 73 to 995 s each on 16 vCPUs (Intel Xeon)."]}